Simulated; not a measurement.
{"formula": "Rb2NaAsO4", "space_group": "P2_1/m", "property": "effective masses", "method": {"name": "r²SCAN without spin–orbit coupling or phonons, as the bare bands' conductivity masses, averaged over each edge's carriers at 300 K", "program": "The DFT code and BoltzTraP2 26.3.1", "known_error": "We have no test on bands as narrow as its holes', whose masses depend strongly on the functional, and whose real carriers often hop as small polarons, while in our tests the electrons' masses of 12 semiconductors were 8% off HSE06's."}, "notes": ["A carrier's mass is the harmonic mean over directions.", "The distance to the next band is the least at one k-point, among the states within 0.1 eV of the edge.", "Values are capped at 50 mₑ. A heavier mass is only rough, and the interpolation's noise can make it far too light.", "Coordinates of k are in the reciprocal axes of the conventional cell.", "The remaining notes are on the crystal's structure and ground state.", "The gap in r²SCAN is typically 20 to 30% too narrow, by our tests."], "structure": {"cell": {"a": 5.884, "b": 5.983, "c": 7.928, "beta": 92.35}, "sites": [["Rb", "2e", 0.1581, 0.25, 0.1827], ["Rb", "2e", 0.7007, 0.25, 0.4925], ["Na", "2e", 0.6365, 0.25, 0.9763], ["As", "2e", 0.2133, 0.25, 0.7466], ["O", "2e", 0.2034, 0.25, 0.5329], ["O", "2e", 0.9469, 0.25, 0.8206], ["O", "4f", 0.3581, 0.022, 0.8209]], "relaxed_in": "r²SCAN", "starting_structure": "a guess, made by putting other elements into another crystal's structure, and relaxing or resizing it with learned potentials"}, "values": {"electron_mass_mₑ": 0.44, "electron_masses_by_direction_mₑ": {"at 23° from a": 0.43, "across that direction": 0.45}, "electron_density_of_states_mass_mₑ": 0.44, "effective_density_of_conduction_states_at_300_K_per_cm3": 7.3e+18, "conduction_bottom_at": "Γ", "distance_to_the_next_conduction_band_eV": 1.75, "hole_mass_mₑ": 5.1, "hole_masses_by_direction_mₑ": {"along b": 2.1, "at 4° from [101]": 10, "at 13° from [10−1]": "over 50"}, "hole_density_of_states_mass_mₑ": 8.3, "effective_density_of_valence_states_at_300_K_per_cm3": 6e+20, "valence_top_at": "zone-boundary point k = (0.5, 0, −0.5)", "distance_to_the_next_valence_band_eV": 0.03}, "ground_state": {"method": "r²SCAN", "program": "dft", "energy_above_hull_meV_per_atom": 0, "magnetic_order": "none"}, "notes_on_the_results": {"notes": ["Holes, whose edge lies at the zone-boundary point k = (0.5, 0, −0.5): 2.13 mₑ along b, 10.2 at 4° from [101] and 53 at 13° from [10−1], with a harmonic mean of 5.12. Their density-of-states mass, with all bands and valleys, is 8.29 mₑ. At the edge's own wavevector, the next band lies 0.09 eV lower. Among the states within 0.1 eV of the edge, that vertical distance falls to about 0.03 eV."]}, "run_times": {"this_property": ["r²SCAN single point with band energies, 5 runs (16 atoms, 36 k-points): from 9 s (bands at 63 k-points) to 17 s (bands at 320 k-points) on 16 vCPUs (AMD EPYC), summing to 66 s.", "r²SCAN single point with band energies, 2 runs (16 atoms, 36 k-points): 8 s (bands at 1 k-point) and 11 s (bands at 5 k-points) on 4 vCPUs (AMD EPYC).", "BoltzTraP2, band interpolation and Boltzmann transport (16 atoms, 7 bands, 581 irreducible k-points): 29 s on 4 vCPUs (AMD EPYC).", "Together these used 21 vCPU-minutes."]}}